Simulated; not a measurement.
{"material": "P2₁/c LaTaO₄(100) on I-42d CuGaSe₂(110)", "family": "junctions of semiconductors and insulators", "design": {"substrate": "CuGaSe2", "film": "LaTaO4", "fit": 1}, "method": "One abrupt interface between two stoichiometric slabs in vacuum, at 0 K, with the film strained to the substrate. Indices are on the axes of each space group's standard setting. Each crystal was relaxed beforehand in r²SCAN+rVV10 in VASP. The learned potential PET-MAD ranked its faces and endings, and with D3 chose the arrangement, and but for magnetic metals and some other magnets set the film's thinning and inner displacements and each slab's far face, which DFT holds as they are. r²SCAN+rVV10 in our DFT code (PAW, 480 eV, dipole correction) relaxed up to 6 Å on each side of the interface, and the same atoms of each slab alone, for up to three pairs of endings. The values are those of the pair with the highest work of separation less the cost of its two cuts, which is the potential's less what the bare slabs gain in DFT. Band edges are those of the unstrained bulk crystals in HSE06, plus any spin–orbit shift from r²SCAN in VASP, lined up by the atoms' potentials in each slab's middle, and followed to the interface along any field there.", "check_against_measurements": {"summary": "The valence offsets were compared with published measurements on 103 pairs, whatever face was measured, and the conduction offsets on 40, many of them derived from measured gaps. They were 0.91 and 0.93 eV off (root mean square). Half of the valence offsets were within 0.38 eV, but 19 missed by over 1 eV, and the worst by 3.9 eV. Sorted afterwards, those with a face that is said to be made neutral by a partly filled plane, or with a warning of a field, did no better than predicting no change, and those with a gap of over 6 eV were about 1.2 eV off. The work and the dipole are unchecked. About a fifth of the library was added after this comparison: most of its magnets, ordered alloys and semimetals, every crystal of over 24 atoms, and those with Pr, Nd or a noble gas.", "properties": {"valence offset": {"bar": "missed, with a mean error in a change of 0.92 eV, against a bar of 0.35 and 1.76 for predicting no change", "least_change_taken_as_resolved": "0.95 eV"}, "conduction offset": {"bar": "missed, with a mean error in a change of 0.70 eV, against a bar of 0.35 and 1.42 for predicting no change", "least_change_taken_as_resolved": "0.95 eV"}}}, "known_limit": "Our DFT code often warns that a k-mesh, which is shifted off Γ, lacks the crystal's symmetry. For 107 bulk crystals with that warning, the HSE06 gaps were within 0.1 eV of VASP's. Its effect on the slabs is untested.", "warnings": ["Nothing tests how far the two crystals would react in time, or whether this interface could be grown. Other faces, endings or oxygen contents can give very different values."], "substrate": {"formula": "CuGaSe2", "space_group": "I-42d", "lattice_lengths_A": [5.594, 5.594, 11.04], "face": "(110)", "cells_in_the_ending": 1, "outer_planes_before_relaxing": "CuGaSe₂, CuGaSe₂ at 2.0 Å", "on_the_relaxed_bare_face": "each element's outermost atom lies at a depth of 0.0 Å for Se, 0.9 Å for Ga and 0.9 Å for Cu", "hse06_gap_eV": 1.36, "r2scan_rvv10_gap_without_spin_orbit_coupling_eV": 0.59, "spin_orbit_coupling_included": true, "bare_ionisation_energy_eV": 5.6, "bare_electron_affinity_eV": 4.23}, "film": {"formula": "LaTaO4", "space_group": "P2_1/c", "lattice_lengths_A": [7.617, 5.561, 7.799], "face": "(100)", "cells_in_the_ending": 1, "outer_planes_before_relaxing": "La₂O₂, O₂ at 0.3 Å, Ta₂O₂ at 1.6 Å, O₂ at 2.5 Å", "on_the_relaxed_bare_face": "each element's outermost atom lies at a depth of 0.0 Å for O, 0.6 Å for La and 1.4 Å for Ta", "note": "The lattice lengths are the unstrained crystal's, and the bare levels the strained film's.", "hse06_gap_eV": 5.0, "r2scan_rvv10_gap_without_spin_orbit_coupling_eV": 3.98, "spin_orbit_coupling_included": true, "bare_ionisation_energy_eV": 7.09, "bare_electron_affinity_eV": 2.09}, "fit": "2 cells of LaTaO₄(100) on 2 of CuGaSe₂(110), with [001] along [1-10], in 87.3 Å² and 240 atoms; the film is strained by +1.4% and −0.7% in the plane and −0.2% along its normal", "values": {"valence_offset_eV": -3.1, "conduction_offset_eV": 0.53, "work_of_separation_J_per_m2": 0.78, "shortest_distance_across_A": 1.92, "interface_dipole_eV": -1.61, "alignment": "straddling (type I), with the lower conduction edge in CuGaSe₂ and the higher valence edge in CuGaSe₂"}, "standard_errors": {}, "definitions": {"valence_offset_eV": "The film's valence edge less the substrate's.", "conduction_offset_eV": "The film's conduction edge less the substrate's.", "work_of_separation_J_per_m2": "The energy to part the interface into two relaxed slabs, with the film still strained.", "shortest_distance_across_A": "The shortest distance between an atom of the substrate and one of the film.", "interface_dipole_eV": "How far joining raises the film's levels against the substrate's, from where a common vacuum level puts them."}, "search": ["the learned potential PET-MAD, with D3's dispersion, relaxed 32 placings, and has a work of separation of 0.79 J/m² for this one", "CuGaSe₂ ends, before relaxing and in one cell of its face, in CuGaSe₂, CuGaSe₂ at 2.0 Å", "LaTaO₄ ends, before relaxing and in one cell of its face, in La₂O₂, O₂ at 0.3 Å, Ta₂O₂ at 1.6 Å, O₂ at 2.5 Å"], "other_endings": [], "bonding": "shortest distance across 1.92 Å (O–Ga, the film's atom first); contacts within 1.17 times their covalent radii and 0.7 Å of both atoms' shortest: O–Ga 2.3 per nm² at 1.92–1.97 Å, O–Cu 1.1 per nm² at 2.01 Å, La–Se 4.6 per nm² at 3.05–3.19 Å", "structure": {"cell_A": [[4.608, 6.431, 0.0], [-8.974, 6.431, 0.0], [0.0, 0.0, 60.48]], "symbols": "Se Cu Ga Se Se Cu Ga Se Se Cu Ga Se Se Cu Ga Se Se Cu Ga Se Se Cu Ga Se Se Cu Ga Se Se Cu Ga Se Se Cu Ga Se Se Cu Ga Se Se Cu Ga Se Se Cu Ga Se Se Cu Ga Se Se Cu Ga Se Se Cu Ga Se Se Cu Ga Se Se Cu Ga Se Se Cu Ga Se Se Cu Ga Se Se Cu Ga Se Se Cu Ga Se Se Cu Ga Se Se Cu Ga Se Se Cu Ga Se O O La La O O Ta Ta O O O O O O O O Ta Ta O O La La O O O O La La O O Ta Ta O O O O O O O O Ta Ta O O La La O O O O La La O O Ta Ta O O O O O O O O Ta Ta O O La La O O O O La La O O Ta Ta O O O O O O O O Ta Ta O O La La O O O O La La O O Ta Ta O O O O O O O O Ta Ta O O La La O O O O La La O O Ta Ta O O O O O O O O Ta Ta O O La La O O", "substrate_atoms": 96, "positions_from_the_learned_potential_A": [[-1.15, 5.7, 8.27], [-3.68, 9.84, 8.87], [-5.9, 6.82, 8.85], [-5.58, 8.9, 7.93], [0.1, 2.42, 10.28], [-6.47, 9.46, 10.07], [-2.25, 6.43, 10.27], [2.31, 5.52, 10.28], [-5.54, 8.83, 12.21], [-5.59, 6.42, 12.22], [-3.25, 9.66, 12.24], [-1.07, 5.65, 12.26], [2.34, 5.64, 14.2], [-2.18, 6.43, 14.22], [2.3, 3.22, 14.22], [0.02, 2.4, 14.23], [-1.07, 5.61, 16.18], [-3.27, 9.65, 16.19], [-5.58, 6.43, 16.19], [-5.54, 8.85, 16.21], [0.04, 2.42, 18.16], [2.3, 3.22, 18.17], [-2.18, 6.43, 18.17], [2.33, 5.61, 18.19], [-5.56, 8.83, 20.14], [-5.58, 6.43, 20.15], [-3.27, 9.65, 20.15], [-1.05, 5.64, 20.17], [2.34, 5.64, 22.11], [-2.18, 6.43, 22.13], [2.3, 3.22, 22.13], [0.02, 2.4, 22.14], [-1.07, 5.61, 24.09], [-3.27, 9.65, 24.11], [-5.58, 6.43, 24.11], [-5.54, 8.85, 24.12], [0.02, 2.42, 26.06], [-6.67, 9.63, 26.11], [-2.17, 6.42, 26.1], [2.33, 5.61, 26.09], [-5.59, 8.85, 28.11], [-5.49, 6.48, 27.96], [-3.28, 9.61, 27.96], [-0.97, 5.64, 28.07], [2.3, 5.62, 30.08], [4.34, 6.5, 29.47], [2.11, 3.29, 30.05], [-0.09, 2.38, 29.96], [-7.94, 5.7, 8.27], [-1.49, 3.41, 8.87], [0.89, 6.82, 8.85], [-3.4, 2.47, 7.93], [-2.09, 8.85, 10.28], [0.32, 9.46, 10.07], [4.54, 6.43, 10.27], [-4.49, 5.52, 10.28], [1.25, 8.83, 12.21], [1.21, 6.42, 12.22], [-1.07, 3.23, 12.24], [-7.86, 5.65, 12.26], [-4.45, 5.64, 14.2], [-0.0, 0.0, 14.22], [0.12, 9.65, 14.22], [-2.16, 8.83, 14.23], [-3.25, 12.05, 16.18], [-1.09, 3.22, 16.19], [1.21, 6.43, 16.19], [-3.36, 2.42, 16.21], [-2.14, 8.85, 18.16], [-4.49, 3.22, 18.17], [-0.0, 0.0, 18.17], [-4.47, 5.61, 18.19], [1.23, 8.83, 20.14], [1.21, 6.43, 20.15], [-1.09, 3.22, 20.15], [-7.84, 5.64, 20.17], [-4.45, 5.64, 22.11], [-0.0, 0.0, 22.13], [-4.49, 3.22, 22.13], [-2.16, 8.83, 22.14], [-3.25, 12.05, 24.09], [-1.09, 3.22, 24.11], [1.21, 6.43, 24.11], [-3.36, 2.42, 24.12], [-2.12, 8.83, 26.01], [0.17, 9.57, 26.18], [4.6, 6.43, 26.07], [-4.43, 5.57, 26.05], [1.18, 8.88, 28.24], [1.32, 6.48, 28.08], [-1.17, 3.24, 28.0], [-7.73, 5.6, 27.98], [-4.44, 5.81, 29.96], [-2.09, 6.3, 30.03], [-4.68, 3.5, 30.2], [-2.16, 8.75, 29.89], [2.29, 6.77, 52.55], [-2.2, 5.12, 52.55], [-4.58, 4.14, 51.92], [-2.37, 7.42, 51.93], [-0.15, 8.18, 52.23], [-0.08, 3.27, 52.22], [1.18, 7.4, 51.13], [-1.25, 4.27, 51.13], [0.3, 5.63, 51.06], [-2.64, 2.88, 51.07], [-2.34, 5.75, 50.09], [-1.57, 10.06, 50.09], [0.24, 7.82, 49.4], [-0.55, 3.52, 49.39], [-2.47, 7.93, 48.48], [-4.07, 4.21, 48.49], [-3.4, 6.04, 48.48], [-0.95, 9.15, 48.47], [-2.08, 5.45, 47.2], [-1.91, 10.22, 47.19], [-2.22, 2.97, 47.18], [0.26, 6.06, 47.17], [-4.37, 6.75, 46.89], [0.05, 8.46, 46.89], [1.31, 5.48, 45.14], [-3.11, 3.78, 45.15], [-0.85, 9.26, 44.86], [-3.32, 6.17, 44.86], [-0.98, 6.78, 44.84], [-1.14, 2.02, 44.82], [0.28, 6.14, 43.55], [-2.15, 3.02, 43.55], [-0.6, 4.31, 43.56], [1.01, 8.03, 43.56], [-3.27, 4.48, 42.68], [-2.48, 8.76, 42.68], [-0.68, 6.52, 41.9], [-1.49, 2.24, 41.89], [-3.36, 6.68, 41.02], [-0.36, 9.39, 41.03], [-4.23, 4.85, 41.03], [-1.81, 7.97, 41.03], [-2.97, 4.21, 39.75], [-2.81, 8.97, 39.74], [1.49, 8.16, 39.73], [-0.63, 4.81, 39.72], [-5.26, 5.51, 39.43], [-0.84, 7.21, 39.44], [0.42, 4.23, 37.69], [0.61, 8.97, 37.69], [-1.74, 8.02, 37.4], [-4.21, 4.93, 37.41], [-1.87, 5.54, 37.39], [2.58, 7.2, 37.37], [-0.63, 4.88, 36.12], [1.55, 8.16, 36.09], [-1.46, 3.06, 36.09], [0.08, 6.8, 36.14], [-4.02, 3.17, 35.03], [-3.35, 7.44, 35.27], [-1.55, 5.3, 34.46], [2.22, 7.17, 34.59], [-4.18, 5.38, 33.45], [-1.19, 8.14, 33.55], [-0.57, 10.07, 33.5], [-2.68, 6.83, 33.53], [-4.01, 2.95, 31.94], [-3.84, 7.95, 32.57], [0.65, 6.87, 32.46], [-1.58, 3.65, 32.55], [-1.67, 10.79, 32.09], [-1.72, 6.02, 31.99], [-2.2, 9.99, 52.55], [-6.69, 8.34, 52.55], [-0.1, 0.92, 51.92], [2.12, 4.2, 51.93], [-4.64, 11.4, 52.23], [-4.57, 6.48, 52.22], [-3.31, 10.61, 51.13], [-5.74, 7.49, 51.13], [-4.18, 8.85, 51.06], [-7.13, 6.09, 51.07], [-6.83, 8.97, 50.09], [2.92, 6.84, 50.09], [-4.25, 11.04, 49.4], [-5.04, 6.74, 49.39], [2.02, 4.71, 48.48], [0.42, 0.99, 48.49], [1.09, 2.82, 48.48], [3.54, 5.94, 48.47], [-6.57, 8.67, 47.2], [2.57, 7.0, 47.19], [-6.71, 6.19, 47.18], [-4.23, 9.27, 47.17], [0.12, 3.54, 46.89], [-4.44, 11.67, 46.89], [-3.18, 8.69, 45.14], [-7.59, 7.0, 45.15], [3.64, 6.05, 44.86], [1.17, 2.96, 44.86], [-5.46, 10.0, 44.84], [-5.63, 5.23, 44.82], [-4.21, 9.36, 43.55], [-6.64, 6.23, 43.55], [-5.08, 7.53, 43.56], [-3.47, 11.24, 43.56], [-7.76, 7.7, 42.68], [2.01, 5.54, 42.68], [-5.17, 9.73, 41.9], [-5.98, 5.45, 41.89], [1.13, 3.46, 41.02], [4.13, 6.17, 41.03], [0.26, 1.63, 41.03], [2.68, 4.76, 41.03], [-7.46, 7.42, 39.75], [1.68, 5.76, 39.74], [-2.99, 11.37, 39.73], [-5.12, 8.03, 39.72], [-0.78, 2.29, 39.43], [-5.33, 10.43, 39.44], [-4.07, 7.45, 37.69], [-3.88, 12.18, 37.69], [2.75, 4.8, 37.4], [0.28, 1.71, 37.41], [-6.35, 8.75, 37.39], [-1.91, 10.42, 37.37], [-5.12, 8.04, 36.1], [-3.0, 11.37, 36.1], [-5.97, 6.29, 36.09], [-4.38, 9.99, 36.1], [-8.67, 6.39, 35.23], [1.18, 4.29, 35.26], [-6.06, 8.49, 34.4], [-2.15, 10.56, 34.54], [0.23, 2.22, 33.66], [3.26, 4.87, 33.45], [-0.6, 0.48, 33.54], [1.83, 3.57, 33.61], [-8.3, 6.19, 32.35], [0.61, 4.53, 32.53], [-3.96, 10.28, 32.05], [-5.98, 6.79, 32.4], [2.84, 7.69, 32.24], [-6.32, 9.16, 31.79]], "relaxed_positions_A": [[-1.15, 5.7, 8.27], [-3.68, 9.84, 8.87], [-5.9, 6.82, 8.85], [-5.58, 8.9, 7.93], [0.1, 2.42, 10.28], [-6.47, 9.46, 10.07], [-2.25, 6.43, 10.27], [2.31, 5.52, 10.28], [-5.54, 8.83, 12.21], [-5.59, 6.42, 12.22], [-3.25, 9.66, 12.24], [-1.07, 5.65, 12.26], [2.34, 5.64, 14.2], [-2.18, 6.43, 14.22], [2.3, 3.22, 14.22], [0.02, 2.4, 14.23], [-1.07, 5.61, 16.18], [-3.27, 9.65, 16.19], [-5.58, 6.43, 16.19], [-5.54, 8.85, 16.21], [0.04, 2.42, 18.16], [2.3, 3.22, 18.17], [-2.18, 6.43, 18.17], [2.33, 5.61, 18.19], [-5.56, 8.83, 20.14], [-5.58, 6.43, 20.15], [-3.27, 9.65, 20.15], [-1.05, 5.64, 20.17], [2.34, 5.64, 22.11], [-2.18, 6.43, 22.13], [2.3, 3.22, 22.13], [0.02, 2.4, 22.14], [-1.07, 5.61, 24.09], [-3.27, 9.65, 24.11], [-5.58, 6.43, 24.11], [-5.54, 8.85, 24.12], [0.03, 2.43, 26.06], [-6.68, 9.65, 26.1], [-2.17, 6.42, 26.1], [2.32, 5.62, 26.1], [-5.6, 8.86, 28.11], [-5.53, 6.49, 27.95], [-3.3, 9.61, 27.96], [-0.98, 5.64, 28.07], [2.28, 5.66, 30.05], [4.35, 6.5, 29.53], [2.12, 3.32, 30.05], [-0.08, 2.39, 29.97], [-7.94, 5.7, 8.27], [-1.49, 3.41, 8.87], [0.89, 6.82, 8.85], [-3.4, 2.47, 7.93], [-2.09, 8.85, 10.28], [0.32, 9.46, 10.07], [4.54, 6.43, 10.27], [-4.49, 5.52, 10.28], [1.25, 8.83, 12.21], [1.21, 6.42, 12.22], [-1.07, 3.23, 12.24], [-7.86, 5.65, 12.26], [-4.45, 5.64, 14.2], [0.0, 0.0, 14.22], [0.12, 9.65, 14.22], [-2.16, 8.83, 14.23], [-3.25, 12.05, 16.18], [-1.09, 3.22, 16.19], [1.21, 6.43, 16.19], [-3.36, 2.42, 16.21], [-2.14, 8.85, 18.16], [-4.49, 3.22, 18.17], [0.0, 0.0, 18.17], [-4.47, 5.61, 18.19], [1.23, 8.83, 20.14], [1.21, 6.43, 20.15], [-1.09, 3.22, 20.15], [-7.84, 5.64, 20.17], [-4.45, 5.64, 22.11], [0.0, 0.0, 22.13], [-4.49, 3.22, 22.13], [-2.16, 8.83, 22.14], [-3.25, 12.05, 24.09], [-1.09, 3.22, 24.11], [1.21, 6.43, 24.11], [-3.36, 2.42, 24.12], [-2.12, 8.84, 26.02], [0.15, 9.59, 26.16], [4.6, 6.44, 26.06], [-4.44, 5.58, 26.06], [1.15, 8.89, 28.25], [1.28, 6.51, 28.06], [-1.19, 3.23, 27.99], [-7.75, 5.61, 28.0], [-4.44, 5.84, 29.94], [-2.1, 6.32, 30.03], [-4.71, 3.54, 30.22], [-2.18, 8.76, 29.92], [2.3, 6.75, 52.56], [-2.19, 5.1, 52.56], [-4.58, 4.12, 51.92], [-2.36, 7.39, 51.93], [-0.14, 8.16, 52.23], [-0.07, 3.24, 52.23], [1.18, 7.37, 51.14], [-1.24, 4.25, 51.14], [0.31, 5.61, 51.07], [-2.63, 2.85, 51.07], [-2.33, 5.73, 50.1], [-1.56, 10.03, 50.09], [0.25, 7.8, 49.4], [-0.54, 3.5, 49.4], [-2.46, 7.91, 48.49], [-4.06, 4.19, 48.5], [-3.39, 6.02, 48.48], [-0.94, 9.13, 48.48], [-2.07, 5.43, 47.2], [-1.9, 10.19, 47.2], [-2.21, 2.95, 47.18], [0.27, 6.04, 47.18], [-4.36, 6.73, 46.89], [0.06, 8.43, 46.89], [1.32, 5.45, 45.15], [-3.1, 3.76, 45.15], [-0.84, 9.24, 44.86], [-3.31, 6.15, 44.86], [-0.97, 6.76, 44.85], [-1.13, 1.99, 44.83], [0.28, 6.12, 43.56], [-2.14, 2.99, 43.56], [-0.59, 4.29, 43.57], [1.02, 8.01, 43.56], [-3.26, 4.46, 42.69], [-2.47, 8.73, 42.68], [-0.68, 6.49, 41.9], [-1.48, 2.22, 41.9], [-3.35, 6.65, 41.02], [-0.35, 9.37, 41.03], [-4.22, 4.83, 41.04], [-1.8, 7.95, 41.03], [-2.96, 4.19, 39.75], [-2.8, 8.95, 39.75], [1.5, 8.13, 39.73], [-0.62, 4.79, 39.73], [-5.25, 5.49, 39.44], [-0.83, 7.19, 39.44], [0.43, 4.21, 37.7], [0.62, 8.94, 37.7], [-1.73, 8.0, 37.41], [-4.2, 4.9, 37.41], [-1.86, 5.51, 37.4], [2.59, 7.18, 37.38], [-0.58, 4.93, 36.12], [1.61, 8.2, 36.1], [-1.46, 3.03, 36.08], [0.09, 6.77, 36.14], [-4.06, 3.18, 35.09], [-3.33, 7.43, 35.29], [-1.55, 5.26, 34.47], [2.2, 7.19, 34.58], [-4.19, 5.38, 33.5], [-1.18, 8.12, 33.55], [-0.56, 10.06, 33.51], [-2.67, 6.78, 33.54], [-4.0, 2.97, 31.97], [-3.83, 7.91, 32.6], [0.65, 6.87, 32.42], [-1.54, 3.61, 32.52], [-1.63, 10.8, 32.08], [-1.74, 5.99, 31.99], [-2.19, 9.96, 52.56], [-6.68, 8.31, 52.56], [-0.09, 0.9, 51.92], [2.13, 4.18, 51.93], [-4.63, 11.37, 52.23], [-4.56, 6.46, 52.23], [-3.3, 10.59, 51.14], [-5.73, 7.46, 51.14], [-4.18, 8.83, 51.07], [-7.12, 6.07, 51.07], [-6.82, 8.95, 50.1], [2.93, 6.82, 50.09], [-4.24, 11.02, 49.4], [-5.03, 6.71, 49.4], [2.03, 4.69, 48.49], [0.43, 0.97, 48.5], [1.1, 2.8, 48.48], [3.55, 5.91, 48.48], [-6.56, 8.65, 47.2], [2.58, 6.98, 47.2], [-6.7, 6.16, 47.18], [-4.22, 9.25, 47.18], [0.13, 3.52, 46.89], [-4.43, 11.65, 46.89], [-3.17, 8.67, 45.15], [-7.58, 6.97, 45.15], [3.65, 6.02, 44.86], [1.18, 2.93, 44.86], [-5.45, 9.97, 44.85], [-5.62, 5.21, 44.83], [-4.2, 9.33, 43.56], [-6.63, 6.21, 43.56], [-5.08, 7.51, 43.57], [-3.46, 11.22, 43.56], [-7.75, 7.67, 42.69], [2.02, 5.52, 42.68], [-5.16, 9.71, 41.9], [-5.97, 5.43, 41.9], [1.14, 3.44, 41.02], [4.14, 6.15, 41.03], [0.26, 1.61, 41.04], [2.69, 4.74, 41.03], [-7.45, 7.4, 39.75], [1.69, 5.73, 39.75], [-2.98, 11.35, 39.73], [-5.11, 8.01, 39.73], [-0.77, 2.27, 39.44], [-5.32, 10.4, 39.44], [-4.06, 7.42, 37.7], [-3.87, 12.16, 37.7], [2.76, 4.78, 37.41], [0.29, 1.69, 37.41], [-6.35, 8.73, 37.4], [-1.9, 10.39, 37.38], [-5.09, 8.04, 36.1], [-2.97, 11.37, 36.11], [-5.96, 6.27, 36.08], [-4.37, 9.98, 36.1], [-8.67, 6.39, 35.25], [1.19, 4.27, 35.26], [-6.02, 8.48, 34.4], [-2.2, 10.54, 34.5], [0.26, 2.2, 33.65], [3.26, 4.88, 33.48], [-0.6, 0.46, 33.55], [1.84, 3.55, 33.6], [-8.3, 6.18, 32.35], [0.63, 4.54, 32.54], [-3.91, 10.23, 32.16], [-5.96, 6.78, 32.4], [2.84, 7.68, 32.25], [-6.3, 9.18, 31.8]], "largest_force_eV_per_A": 0.063}, "run_times": ["structure search with the learned potential PET-MAD and D3 (240 atoms): 740 s on 16 vCPUs (AMD EPYC).", "r²SCAN+rVV10 potentials and edges of a bulk crystal in our DFT code, 2 runs (8 to 24 atoms): 7 to 8 s each on 16 vCPUs (AMD EPYC).", "HSE06 band edges of a bulk crystal in our DFT code (8 atoms): 14 s on 16 vCPUs (AMD EPYC).", "HSE06 band edges of a bulk crystal in our DFT code (24 atoms): 14 s on 60 vCPUs (AMD EPYC).", "r²SCAN+rVV10 relaxation of a slab in our DFT code, 3 runs (96 to 240 atoms): 90 to 1,515 s each on 16 vCPUs (AMD EPYC).", "r²SCAN+rVV10 single point of a slab in our DFT code, 3 runs (96 to 240 atoms): 113 to 823 s each on 16 vCPUs (AMD EPYC, Intel Xeon)."]}